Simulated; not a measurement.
{"series": "Pairs of an interstitial Zn with a defect on a site of O in wurtzite ZnO, at the charge +2", "what_changes": "the partner", "about": "These values are gathered from the members' own records, and the series may have further members that aren't given here. A pair of members is compared in the methods that have both. The methods disagree on it if two put it in opposite orders, each by more than any stated margin, and it's otherwise too close to tell if one is within that margin. Signs are counted likewise. A percentage is null where the mean size is within the margin. Agreement between methods doesn't show that they're right.", "quantities": [{"quantity": "the relaxation volume with the Fermi level tied to the conduction band's edge, in Å³", "methods_and_checks": ["Plane-wave PAW DFT, from supercells' stresses, with each method on its own lattice. Against measurements, and as a share of their mean size, HSE06 missed the volumes of 12 dopants in Si, Ge, GaAs and diamond by 20% on average, the pressure shifts of 16 levels in Si, Ge, GaAs and InP by 19%, and the traceless dipoles of 6 defects in Si and diamond by 26%, with every clear sign right. Most of those levels' shifts are largely the band's own. No other host was checked, and so no oxide or nitride."], "members": [{"member": "N on a site of O", "HSE06": 22.2, "DD-r²SCAN": 21.2, "HSEsol": 20.5}, {"member": "S on a site of O", "HSE06": 32.0, "DD-r²SCAN": 30.6, "r²SCAN": 30.2}], "agreement": {"margin": 0.7, "all methods": {"on_each_member's_sign": {"agree": 2, "disagree": 0}, "on_each_pair's_order": {"agree": 1, "disagree": 0}}, "DD-r²SCAN against HSE06": {"on_each_member's_sign": {"agree": 2, "disagree": 0}, "on_each_pair's_order": {"agree": 1, "disagree": 0}, "mean_difference": -1.2, "mean_absolute_difference_as_percent_of_the_mean_size": 4.4, "mean_absolute_difference_in_changes_between_members_as_percent_of_their_mean_size": 4.1}}}]}